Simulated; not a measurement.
{"material": "I-4 Cu₂ZnSnS₄(001) on Cmcm La₃TaO₇(100)", "family": "junctions of semiconductors and insulators", "design": {"substrate": "La3TaO7", "film": "Cu2ZnSnS4", "fit": 1}, "method": "One abrupt interface between two stoichiometric slabs in vacuum, at 0 K, with the film strained to the substrate. Indices are on the axes of each space group's standard setting. Each crystal was relaxed beforehand in r²SCAN+rVV10 in VASP. The learned potential PET-MAD ranked its faces and endings, and with D3 chose the arrangement, and but for magnetic metals and some other magnets set the film's thinning and inner displacements and each slab's far face, which DFT holds as they are. r²SCAN+rVV10 in our DFT code (PAW, 480 eV, dipole correction) relaxed up to 6 Å on each side of the interface, and the same atoms of each slab alone, for up to three pairs of endings. The values are those of the pair with the highest work of separation less the cost of its two cuts, which is the potential's less what the bare slabs gain in DFT. Band edges are those of the unstrained bulk crystals in HSE06, plus any spin–orbit shift from r²SCAN in VASP, lined up by the atoms' potentials in each slab's middle, and followed to the interface along any field there.", "check_against_measurements": {"summary": "The valence offsets were compared with published measurements on 103 pairs, whatever face was measured, and the conduction offsets on 40, many of them derived from measured gaps. They were 0.91 and 0.93 eV off (root mean square). Half of the valence offsets were within 0.38 eV, but 19 missed by over 1 eV, and the worst by 3.9 eV. Sorted afterwards, those with a face that is said to be made neutral by a partly filled plane, or with a warning of a field, did no better than predicting no change, and those with a gap of over 6 eV were about 1.2 eV off. The work and the dipole are unchecked. About a fifth of the library was added after this comparison: most of its magnets, ordered alloys and semimetals, every crystal of over 24 atoms, and those with Pr, Nd or a noble gas.", "properties": {"valence offset": {"bar": "missed, with a mean error in a change of 0.92 eV, against a bar of 0.35 and 1.76 for predicting no change", "least_change_taken_as_resolved": "0.95 eV"}, "conduction offset": {"bar": "missed, with a mean error in a change of 0.70 eV, against a bar of 0.35 and 1.42 for predicting no change", "least_change_taken_as_resolved": "0.95 eV"}}}, "warnings": ["Nothing tests how far the two crystals would react in time, or whether this interface could be grown. Other faces, endings or oxygen contents can give very different values."], "caution": "Some of these results are doubtful; see the notes after them.", "substrate": {"formula": "La3TaO7", "space_group": "Cmcm", "lattice_lengths_A": [11.17, 7.529, 7.749], "face": "(100)", "cells_in_the_ending": 1, "outer_planes_before_relaxing": "La₂, O₆ at 1.1 Å, La₂Ta₂O₂ at 2.5 Å", "on_the_relaxed_bare_face": "each element's outermost atom lies at a depth of 0.0 Å for La, 0.5 Å for O and 2.4 Å for Ta", "hse06_gap_eV": 4.93, "r2scan_rvv10_gap_without_spin_orbit_coupling_eV": 3.94, "spin_orbit_coupling_included": true, "bare_ionisation_energy_eV": 3.99, "bare_electron_affinity_eV": -0.94}, "film": {"formula": "Cu2ZnSnS4", "space_group": "I-4", "lattice_lengths_A": [5.396, 5.396, 10.769], "face": "(001)", "cells_in_the_ending": 2, "outer_planes_before_relaxing": "CuSn, S₄ at 1.4 Å, Cu₂Zn₂ at 2.7 Å", "on_the_relaxed_bare_face": "each element's outermost atom lies at a depth of 0.0 Å for Sn, 1.1 Å for Cu, 1.3 Å for S and 2.7 Å for Zn", "note": "The lattice lengths are the unstrained crystal's, and the bare levels the strained film's.", "hse06_gap_eV": 1.33, "r2scan_rvv10_gap_without_spin_orbit_coupling_eV": 0.49, "spin_orbit_coupling_included": true, "bare_ionisation_energy_eV": 5.08, "bare_electron_affinity_eV": 3.75}, "fit": "2 cells of Cu₂ZnSnS₄(001) on 1 of La₃TaO₇(100), with [110] along [010], in 58.3 Å² and 168 atoms; the film is strained by +1.6% and −1.3% in the plane and −0.1% along its normal", "values": {"valence_offset_eV": 1.89, "conduction_offset_eV": -1.71, "work_of_separation_J_per_m2": 1.75, "shortest_distance_across_A": 2.02, "interface_dipole_eV": 2.97, "alignment": "straddling (type I), with the lower conduction edge in Cu₂ZnSnS₄ and the higher valence edge in Cu₂ZnSnS₄"}, "standard_errors": {}, "definitions": {"valence_offset_eV": "The film's valence edge less the substrate's.", "conduction_offset_eV": "The film's conduction edge less the substrate's.", "work_of_separation_J_per_m2": "The energy to part the interface into two relaxed slabs, with the film still strained.", "shortest_distance_across_A": "The shortest distance between an atom of the substrate and one of the film.", "interface_dipole_eV": "How far joining raises the film's levels against the substrate's, from where a common vacuum level puts them."}, "search": ["the learned potential PET-MAD, with D3's dispersion, relaxed 32 placings of 2 pairs of endings, and has a work of separation of 1.80 J/m² for this one", "La₃TaO₇ ends, before relaxing and in one cell of its face, in La₂, O₆ at 1.1 Å, La₂Ta₂O₂ at 2.5 Å", "Cu₂ZnSnS₄(001) is made neutral by a partly filled outer plane, and ends, before relaxing and in 2 cells of its face, in CuSn, S₄ at 1.4 Å, Cu₂Zn₂ at 2.7 Å"], "other_endings": ["in the same DFT with Cu₂ZnSnS₄ ending in CuZn, S₄ at 1.3 Å, Cu₂Sn₂ at 2.7 Å, which ranks 0.41 J/m² behind: valence offset +1.53 eV, conduction offset −2.07 eV, dipole +3.17 eV and work of separation 1.36 J/m², with a bare ionisation energy of 5.63 eV for Cu₂ZnSnS₄ and Zn–O nearest across (its joined cell's furthest atom, of La, moved 0.62 Å; less sure, for a rearranged bare slab)"], "bonding": "shortest distance across 2.02 Å (Sn–O, the film's atom first); contacts within 1.17 times their covalent radii and 0.7 Å of both atoms' shortest: Sn–O 5.1 per nm² at 2.02–2.08 Å, S–La 12.0 per nm² at 2.87–3.58 Å, Cu–La 3.4 per nm² at 3.25–3.40 Å, Zn–La 1.7 per nm² at 3.59 Å", "structure": {"cell_A": [[7.529, 0.0, 0.0], [0.0, 7.749, 0.0], [0.0, 0.0, 64.0]], "symbols": "La La O O O O O O La La Ta Ta O O O O O O O O La La La La O O O O O O La La Ta Ta O O O O O O O O La La La La O O O O O O La La Ta Ta O O O O O O O O La La La La O O O O O O La La Ta Ta O O O O O O O O La La Cu Sn S S S S Cu Zn Cu Zn S S S S Cu Sn Cu Sn S S S S Cu Zn Cu Zn S S S S Cu Sn Cu Sn S S S S Cu Zn Cu Zn S S S S Cu Sn Cu Sn S S S S Cu Zn Cu Zn S S S S Cu Sn Cu Sn S S S S Cu Zn Cu Zn S S S S Cu Sn", "substrate_atoms": 88, "positions_from_the_learned_potential_A": [[1.25, 5.81, 7.68], [6.27, 1.94, 7.68], [3.27, 5.81, 8.28], [4.25, 1.94, 8.28], [1.34, 3.71, 8.57], [1.35, 0.16, 8.58], [6.18, 4.04, 8.58], [6.18, 7.59, 8.57], [3.77, 7.75, 9.66], [3.76, 3.87, 9.66], [0.0, 0.0, 10.03], [7.53, 3.87, 10.03], [7.05, 1.94, 10.02], [0.47, 5.81, 10.01], [6.13, 4.15, 11.36], [6.13, 7.47, 11.35], [1.41, 3.6, 11.35], [1.4, 0.28, 11.36], [3.92, 1.94, 11.22], [3.61, 5.81, 11.22], [5.93, 1.94, 12.44], [1.6, 5.81, 12.44], [5.27, 5.81, 12.93], [2.26, 1.94, 12.93], [7.34, 5.81, 14.01], [0.19, 1.94, 14.01], [5.16, 3.61, 14.07], [5.16, 0.27, 14.07], [2.37, 4.14, 14.07], [2.37, 7.48, 14.07], [0.0, 0.0, 15.46], [0.0, 3.87, 15.46], [3.76, 0.0, 15.46], [3.76, 3.87, 15.46], [3.28, 1.94, 15.46], [4.25, 5.81, 15.46], [2.37, 4.14, 16.85], [2.37, 7.48, 16.85], [5.16, 3.61, 16.85], [5.16, 0.27, 16.85], [0.19, 1.94, 16.91], [7.34, 5.81, 16.91], [2.26, 1.94, 18.0], [5.27, 5.81, 18.0], [1.51, 5.81, 18.51], [6.02, 1.94, 18.51], [3.57, 5.81, 19.6], [3.96, 1.94, 19.6], [1.4, 3.61, 19.66], [1.4, 0.27, 19.66], [6.13, 4.14, 19.66], [6.13, 7.48, 19.66], [3.76, 0.0, 21.05], [3.76, 3.87, 21.05], [0.0, 0.0, 21.05], [0.0, 3.87, 21.05], [7.04, 1.94, 21.05], [0.49, 5.81, 21.05], [6.13, 4.14, 22.44], [6.13, 7.48, 22.44], [1.4, 3.61, 22.44], [1.4, 0.27, 22.44], [3.96, 1.94, 22.5], [3.57, 5.81, 22.5], [6.02, 1.94, 23.58], [1.51, 5.81, 23.58], [5.31, 5.82, 24.09], [2.27, 1.92, 24.15], [7.33, 5.81, 25.21], [0.14, 1.94, 25.18], [4.96, 3.53, 25.07], [4.97, 0.36, 25.09], [2.2, 4.01, 25.28], [2.19, 7.6, 25.29], [0.09, 0.04, 26.74], [0.1, 3.85, 26.71], [3.8, 7.71, 26.61], [3.8, 3.9, 26.56], [3.42, 1.95, 26.82], [3.95, 5.81, 26.15], [2.38, 4.14, 28.0], [2.38, 7.52, 28.02], [5.28, 4.09, 27.77], [5.27, 7.5, 27.81], [0.42, 1.96, 28.05], [0.11, 5.82, 28.23], [2.26, 1.98, 29.2], [5.64, 5.72, 29.39], [2.08, 0.13, 55.39], [6.89, 0.21, 56.32], [2.28, 5.78, 55.23], [5.98, 5.97, 55.12], [6.06, 2.22, 55.13], [2.17, 2.24, 55.23], [0.38, 2.01, 53.85], [0.39, 5.8, 53.94], [4.08, 6.05, 53.92], [4.08, 2.08, 54.01], [0.47, 3.92, 52.52], [0.26, 0.08, 52.53], [4.23, 0.16, 52.54], [4.02, 4.08, 52.61], [2.29, 4.0, 51.15], [5.98, 4.01, 51.2], [6.01, 0.13, 51.13], [2.24, 0.13, 51.17], [2.26, 2.15, 49.77], [5.97, 1.98, 49.78], [6.02, 6.03, 49.77], [2.21, 5.86, 49.78], [0.35, 5.95, 48.44], [0.35, 2.07, 48.45], [4.12, 2.07, 48.44], [4.12, 5.94, 48.45], [0.44, 0.11, 47.18], [0.26, 4.03, 47.18], [4.21, 3.98, 47.18], [4.03, 0.16, 47.18], [2.24, 0.13, 45.76], [6.0, 0.13, 45.76], [6.0, 4.01, 45.76], [2.23, 4.01, 45.76], [2.26, 6.03, 44.4], [5.97, 5.86, 44.4], [6.02, 2.15, 44.4], [2.21, 1.98, 44.4], [0.35, 2.07, 43.06], [0.35, 5.94, 43.07], [4.12, 5.95, 43.06], [4.12, 2.07, 43.07], [0.44, 3.98, 41.8], [0.26, 0.16, 41.8], [4.21, 0.11, 41.8], [4.03, 4.03, 41.8], [2.24, 4.01, 40.38], [6.0, 4.01, 40.39], [6.0, 0.13, 40.38], [2.23, 0.13, 40.39], [2.26, 2.15, 39.02], [5.97, 1.98, 39.02], [6.02, 6.03, 39.02], [2.21, 5.86, 39.02], [0.35, 5.95, 37.69], [0.35, 2.07, 37.69], [4.12, 2.07, 37.69], [4.12, 5.94, 37.69], [0.44, 0.11, 36.42], [0.26, 4.03, 36.42], [4.21, 3.98, 36.42], [4.03, 0.16, 36.42], [2.23, 0.16, 35.0], [6.0, 0.13, 34.97], [6.0, 4.05, 34.99], [2.23, 4.0, 34.98], [2.25, 6.04, 33.7], [5.96, 5.86, 33.61], [6.06, 2.19, 33.67], [2.17, 1.98, 33.65], [0.35, 2.17, 32.19], [0.41, 5.87, 32.29], [4.04, 5.86, 32.27], [4.13, 2.13, 32.32], [0.22, 4.04, 30.9], [0.57, 0.12, 31.02], [3.98, 0.13, 31.07], [3.98, 3.97, 31.02], [6.04, 0.65, 31.03], [1.88, 5.77, 29.3]], "relaxed_positions_A": [[1.25, 5.81, 7.68], [6.27, 1.94, 7.68], [3.27, 5.81, 8.28], [4.25, 1.94, 8.28], [1.34, 3.71, 8.57], [1.35, 0.16, 8.58], [6.18, 4.04, 8.58], [6.18, 7.59, 8.57], [3.77, 7.75, 9.66], [3.76, 3.87, 9.66], [0.0, 0.0, 10.03], [7.53, 3.87, 10.03], [7.05, 1.94, 10.02], [0.47, 5.81, 10.01], [6.13, 4.15, 11.36], [6.13, 7.47, 11.35], [1.41, 3.6, 11.35], [1.4, 0.28, 11.36], [3.92, 1.94, 11.22], [3.61, 5.81, 11.22], [5.93, 1.94, 12.44], [1.6, 5.81, 12.44], [5.27, 5.81, 12.93], [2.26, 1.94, 12.93], [7.34, 5.81, 14.01], [0.19, 1.94, 14.01], [5.16, 3.61, 14.07], [5.16, 0.27, 14.07], [2.37, 4.14, 14.07], [2.37, 7.48, 14.07], [0.0, 0.0, 15.46], [0.0, 3.87, 15.46], [3.76, 0.0, 15.46], [3.76, 3.87, 15.46], [3.28, 1.94, 15.46], [4.25, 5.81, 15.46], [2.37, 4.14, 16.85], [2.37, 7.48, 16.85], [5.16, 3.61, 16.85], [5.16, 0.27, 16.85], [0.19, 1.94, 16.91], [7.34, 5.81, 16.91], [2.26, 1.94, 18.0], [5.27, 5.81, 18.0], [1.51, 5.81, 18.51], [6.02, 1.94, 18.51], [3.57, 5.81, 19.6], [3.96, 1.94, 19.6], [1.4, 3.61, 19.66], [1.4, 0.27, 19.66], [6.13, 4.14, 19.66], [6.13, 7.48, 19.66], [3.76, 0.0, 21.05], [3.76, 3.87, 21.05], [0.0, 0.0, 21.05], [0.0, 3.87, 21.05], [7.04, 1.94, 21.05], [0.49, 5.81, 21.05], [6.13, 4.14, 22.44], [6.13, 7.48, 22.44], [1.4, 3.61, 22.44], [1.4, 0.27, 22.44], [3.96, 1.94, 22.5], [3.57, 5.81, 22.5], [6.02, 1.94, 23.58], [1.51, 5.81, 23.58], [5.32, 5.81, 24.07], [2.26, 1.95, 24.12], [7.34, 5.81, 25.22], [0.14, 1.97, 25.2], [4.97, 3.51, 25.12], [5.0, 0.35, 25.12], [2.22, 4.01, 25.35], [2.22, 7.63, 25.4], [0.05, 0.07, 26.69], [0.09, 3.84, 26.73], [3.83, 7.73, 26.61], [3.82, 3.92, 26.59], [3.44, 1.94, 26.95], [4.03, 5.82, 26.2], [2.4, 4.22, 28.09], [2.65, 7.29, 28.26], [5.3, 4.1, 27.83], [5.39, 7.61, 27.77], [0.54, 1.92, 28.05], [0.13, 5.88, 28.22], [2.37, 2.0, 29.2], [5.58, 5.9, 29.29], [2.14, 0.45, 55.43], [6.95, 0.53, 56.35], [2.34, 6.09, 55.26], [6.04, 6.29, 55.16], [6.11, 2.54, 55.16], [2.23, 2.56, 55.26], [0.44, 2.33, 53.88], [0.45, 6.12, 53.98], [4.14, 6.37, 53.95], [4.14, 2.4, 54.04], [0.53, 4.24, 52.55], [0.32, 0.4, 52.56], [4.29, 0.48, 52.57], [4.08, 4.39, 52.64], [2.34, 4.32, 51.18], [6.04, 4.33, 51.23], [6.07, 0.45, 51.16], [2.3, 0.45, 51.21], [2.32, 2.47, 49.81], [6.03, 2.3, 49.81], [6.08, 6.35, 49.81], [2.27, 6.18, 49.81], [0.41, 6.27, 48.47], [0.41, 2.39, 48.48], [4.18, 2.39, 48.47], [4.17, 6.26, 48.48], [0.5, 0.43, 47.21], [0.32, 4.35, 47.21], [4.27, 4.3, 47.21], [4.09, 0.48, 47.21], [2.29, 0.45, 45.79], [6.06, 0.45, 45.8], [6.06, 4.33, 45.79], [2.29, 4.33, 45.8], [2.32, 6.35, 44.43], [6.03, 6.18, 44.43], [6.08, 2.47, 44.43], [2.27, 2.3, 44.43], [0.41, 2.39, 43.1], [0.41, 6.26, 43.1], [4.18, 6.27, 43.1], [4.17, 2.39, 43.1], [0.5, 4.3, 41.83], [0.32, 0.48, 41.83], [4.27, 0.43, 41.83], [4.09, 4.35, 41.83], [2.29, 4.33, 40.41], [6.06, 4.33, 40.42], [6.06, 0.45, 40.41], [2.29, 0.45, 40.42], [2.32, 2.47, 39.05], [6.03, 2.3, 39.05], [6.08, 6.35, 39.05], [2.27, 6.18, 39.05], [0.41, 6.27, 37.72], [0.41, 2.39, 37.73], [4.18, 2.39, 37.72], [4.17, 6.26, 37.73], [0.5, 0.43, 36.46], [0.32, 4.35, 36.46], [4.27, 4.3, 36.46], [4.09, 0.48, 36.46], [2.29, 0.48, 35.05], [6.06, 0.47, 35.01], [6.06, 4.35, 35.04], [2.3, 4.31, 35.05], [2.3, 6.34, 33.75], [5.98, 6.17, 33.67], [6.06, 2.54, 33.64], [2.24, 2.29, 33.66], [0.39, 2.62, 32.36], [0.42, 6.03, 32.44], [4.12, 6.39, 32.32], [4.12, 2.53, 32.29], [0.18, 4.28, 30.89], [0.95, 0.05, 30.98], [4.35, 0.59, 31.05], [3.71, 4.54, 30.99], [6.49, 0.8, 30.92], [1.79, 5.75, 29.36]], "largest_force_eV_per_A": 0.048}, "notes_on_the_results": {"known_limit": "Our DFT code often warns that a k-mesh, which is shifted off Γ, lacks the crystal's symmetry. For 107 bulk crystals with that warning, the HSE06 gaps were within 0.1 eV of VASP's. Its effect on the slabs is untested. ", "warnings": ["The slab of Cu₂ZnSnS₄ carries a field, by which its levels are put 0.25 eV lower at the interface than in its middle. The values are less sure for that.", "Alone, the slab of Cu₂ZnSnS₄ has states deep in its gap, as a face that isn't fully reconstructed does. Its bare levels, the dipole and the work may therefore be far from a real surface's, and so may the line-up where the crystals hardly bond.", "The joined cell has next to no gap in r²SCAN, so the offsets depend on how the states there are filled.", "The joined cell has rearranged, moving an atom of Sn in Cu₂ZnSnS₄ by 2.5 Å, and another search could end elsewhere.", "Alone, the slab of Cu₂ZnSnS₄ has rearranged, moving an atom of Sn by 1.3 Å. Its bare levels are that slab's, and the work is measured against it."]}, "run_times": ["structure search with the learned potential PET-MAD and D3 (168 atoms): 518 s on 16 vCPUs (AMD EPYC).", "r²SCAN+rVV10 potentials and edges of a bulk crystal in our DFT code, 2 runs (8 to 22 atoms): 7 to 14 s each on 16 vCPUs (AMD EPYC).", "HSE06 band edges of a bulk crystal in our DFT code (22 atoms): 7 s on 60 vCPUs (AMD EPYC).", "HSE06 band edges of a bulk crystal in our DFT code (8 atoms): 19 s on 16 vCPUs (AMD EPYC).", "r²SCAN+rVV10 relaxation of a slab in our DFT code (168 atoms): 3,770 s on 16 vCPUs (Intel Xeon).", "r²SCAN+rVV10 relaxation of a slab in our DFT code, 5 runs (80 to 168 atoms): 49 to 1,823 s each on 16 vCPUs (AMD EPYC).", "r²SCAN+rVV10 single point of a slab in our DFT code, 5 runs (80 to 168 atoms): 73 to 1,319 s each on 16 vCPUs (AMD EPYC, Intel Xeon)."]}